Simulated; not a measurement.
{"property": "nucleation of a metal on a surface: a small cluster", "metal": "Pd", "atoms": 2, "substrate": "bare InP(110)", "series": ["Pd clusters on bare InP(110), by the number of atoms", "Clusters of 2 atoms on bare InP(110), by the metal", "Clusters of 2 Pd atoms, by the substrate"], "slab": "The slab was cut from the bulk crystal, with 5 atomic layers and a bare, relaxed back. The lowest 2 are held. Its cell has 60 atoms.", "method": "Plane-wave PAW DFT, with a dipole correction, a 2×2 k-mesh shifted off Γ and 0.03 eV of Gaussian smearing, from which the energies are extrapolated to none. r²SCAN+rVV10 (cutoff 450 eV) chose the structures. PBEsol (420 eV) and rev-vdW-DF2 (420 eV) relaxed those again wherever they give a value, with no wider search. All are on r²SCAN+rVV10's lattice. HSE06+D3(BJ) (420 eV) gives single points on r²SCAN+rVV10's structures. In the DFT code each final energy had a search for lower electronic states with collinear spins, which doesn't try every magnetic order. There is no spin–orbit, zero-point or thermal term, and no vibrations were calculated. The free atom is in each method's lowest state, which needn't be the real atom's.", "search": "The learned potentials PET-MAD-S v1.6.0 and PET-OMat-S v1.0.0 (with D3) and a third one relaxed 486 random, grown and altered starts, some of them as deep as the lone adatom, and any that split or came within 4.3 Å of its periodic image was dropped. r²SCAN+rVV10 at 450 eV on a 1×1 k-mesh shifted off Γ began to relax 12 of their low structures, and went on with 2, of which 1 had the full settings. A potential also chose some of the relaxations' steps, but every structure here ends on DFT's own forces (at most 0.06 eV/Å, or 0.08 in the other relaxed methods). The lone adatom was relaxed from a structure that another search had found.", "definitions": "On the learned potentials most of this metal's clusters break bonds of this surface, so flat and heaped ones aren't compared. The energies are of the lowest structure that was met by relaxing clusters onto the surface, and include any reaction, so the binding against free atoms is only a lower bound. A positive binding is a gain.", "known_errors": "This method missed our own marks against measurements. In r²SCAN+rVV10, dimers' binding on metals had a median error of 47% (0.09 eV; always guessing the measured median gives 34%), too strong in 6 of 14, with the right sign in 10 of 11 changes over 0.1 eV. Lone atoms' binding, nearly all on metals, had a median error of 26% (0.53 eV; always guessing the measured median gives 15%), too strong in 21 of 26, with the right sign in 48 of 62 changes over 0.1 eV. Whether the flat cluster of six is the lower gave the observed wetting in 50 of 59 pairs, and wrongly said 'wets' in 9 and 'does not wet' in 0, while guessing that metals alone are wetted gets 50. No nitride, silica or passivated face was among these. A search of twice the effort from another seed, on 5 random pairs of this sort, ended over 0.1 eV lower for 3 of 10 structures and as much higher for 1 (by at most 0.6 eV, or 4% of that one's binding against free atoms).", "doubts": ["Bulk Pd is magnetic in r²SCAN+rVV10, which the real metal isn't.", "Some of these results are doubtful; see the notes after them."], "energies_eV": {"binding per atom, against lone adatoms": {"r²SCAN+rVV10": 0.12, "PBEsol": 0.06, "rev-vdW-DF2": 0.19, "HSE06+D3(BJ)": 0.08}, "energy per atom over the bulk metal": {"r²SCAN+rVV10": 0.43, "PBEsol": 0.25, "rev-vdW-DF2": 0.35}, "binding per atom, against free atoms": {"r²SCAN+rVV10": 4.01, "PBEsol": 4.19, "rev-vdW-DF2": 3.68, "HSE06+D3(BJ)": 3.51}}, "agreement_on_the_sign": {"binding per atom, against lone adatoms": "all 4 methods agree"}, "structures_in_r²SCAN+rVV10": {"surface_cell_ang": [[12.49, 0.0], [0.0, 11.77]], "lowest": {"shape": "a line", "distances_between_neighbours_ang": [3.23], "each_atom's_nearest_in_the_slab_ang": ["P 2.47, In 2.52, P 2.54, In 2.80, In 2.80", "P 2.40, P 2.41"], "heights_over_the_clean_slab's_highest_atom_but_H_ang": [-1.96, 0.32], "slab_bonds_parted": {"In–P": 1}, "largest_move_of_a_slab_atom_but_H_ang": 0.99, "bader_charge_e": -0.59, "atoms'_Hirshfeld_moments_muB": [0.0, 0.0], "moment_of_the_cell_muB": 0.0, "highest_filled_and_lowest_empty_level_on_the_mesh_from_the_vacuum_eV": [-5.37, -3.93], "binding_within_the_cluster_lifted_off_and_frozen_eV": 0.67, "binding_of_that_frozen_cluster_to_the_slab_eV": 7.36, "distance_to_its_periodic_image_ang": 9.8, "atoms_from_its_middle_ang": ["Pd 0.00 1.14 -1.14", "Pd 0.00 -1.14 1.14"], "nearest_slab_atoms_ang": ["P 0.00 1.25 1.32", "P -0.01 -3.54 0.88", "In 0.01 3.65 -1.44", "P 0.00 1.96 -3.54", "In 2.23 0.44 0.39", "In -2.23 0.44 0.40", "In 0.00 -2.40 -1.48", "P -2.18 -1.09 -1.64", "P 2.18 -1.09 -1.64", "In 2.13 0.50 -3.60", "In -2.12 0.51 -3.60"]}}, "states_in_HSE06+D3(BJ)": {"lowest": {"moment_of_the_cell_muB": 0.0, "highest_filled_and_lowest_empty_level_on_the_mesh_from_the_vacuum_eV": [-5.59, -3.75]}, "clean slab": {"band_edges_from_the_vacuum_on_a_2x2_mesh_through_Gamma_eV": [-5.6, -3.9]}}, "lone_adatom": {"binding_against_the_free_atom_eV": {"r²SCAN+rVV10": 3.89, "PBEsol": 4.13, "rev-vdW-DF2": 3.49, "HSE06+D3(BJ)": 3.44}, "in_r²SCAN+rVV10": {"each_atom's_nearest_in_the_slab_ang": ["P 2.40, P 2.58, In 2.60"], "heights_over_the_clean_slab's_highest_atom_but_H_ang": [-2.28], "largest_move_of_a_slab_atom_but_H_ang": 0.19, "bader_charge_e": -0.35, "atoms'_Hirshfeld_moments_muB": [0.0], "moment_of_the_cell_muB": 0.0, "highest_filled_and_lowest_empty_level_on_the_mesh_from_the_vacuum_eV": [-5.3, -3.78]}}, "free_atom's_unpaired_electrons": {"r²SCAN+rVV10": 0.0, "PBEsol": 0.0, "rev-vdW-DF2": 0.0, "HSE06+D3(BJ)": 0.0}, "bulk_metal_cohesive_energy_eV": {"r²SCAN+rVV10": 4.44, "PBEsol": 4.44, "rev-vdW-DF2": 4.02}, "clean_slab_in_r²SCAN+rVV10": {"band_edges_from_the_vacuum_on_a_2x2_mesh_through_Gamma_eV": [-5.41, -4.07]}, "notes_on_the_results": {"doubts": ["The lone adatom lies 2.3 Å below the slab's highest atom but H, and so in the surface or a hollow of it.", "An atom of the lowest cluster lies 2.0 Å below the slab's highest atom but H, and so in the surface or a hollow of it.", "In r²SCAN+rVV10 the lone adatom has sunk into the surface, while 1 of the 2 atoms of the cluster that the energies use lies over 1.5 Å higher. So its bindings against lone adatoms include the cost of bringing those up, and don't say how atoms bind when they meet on top of the surface.", "On the learned potentials, bonds of the slab parted under 56% of the clusters of four that were let down on it. Such structures are many, so a lower one may well have been missed, for the lone adatom too."]}, "run_times": ["relaxations with a learned potential, and not DFT, 3 runs (61 to 62 atoms): 8 to 10 s each on one shared H100.", "search for a cluster's structures on the learned potential PET-MAD-S v1.6.0, 2 runs (61 to 62 atoms): 254 to 494 s each on 8 vCPUs (AMD EPYC).", "search for a cluster's structures on the learned potential PET-OMat-S v1.0.0, 2 runs (61 to 62 atoms): 129 to 448 s each on 8 vCPUs (AMD EPYC).", "r²SCAN+rVV10 points of a first look at a cluster, in the DFT code, 12 runs (61 to 62 atoms): 11 to 27 s each on one H100.", "r²SCAN+rVV10 points of a first look at a cluster (first steps chosen on PET-MAD-S v1.6.0, corrected to them), in the DFT code, 4 runs (61 to 62 atoms): 19 to 31 s each on one H100.", "r²SCAN+rVV10 points of a first look at a cluster (first steps chosen on PET-OMat-S v1.0.0, corrected to them), in the DFT code, 4 runs (61 to 62 atoms): 19 to 26 s each on one H100.", "r²SCAN+rVV10 points that relax a cluster (first steps chosen on PET-MAD-S v1.6.0, corrected to them), in the DFT code, 2 runs (61 to 62 atoms): 15 to 18 s each on one H100.", "r²SCAN+rVV10 points that relax a cluster, in the DFT code (62 atoms): 8 s on one H100.", "r²SCAN+rVV10 points that relax a cluster, with the search for lower states (first steps chosen on PET-MAD-S v1.6.0, corrected to them), in the DFT code, 2 runs (61 to 62 atoms): 22 to 35 s each on one H100.", "search for a cluster's structures at the lone adatom's depth, on the learned potential PET-MAD-S v1.6.0 (62 atoms): 86 s on 16 vCPUs (AMD EPYC).", "search for a cluster's structures at the lone adatom's depth, on the learned potential PET-OMat-S v1.0.0 (62 atoms): 44 s on 16 vCPUs (AMD EPYC).", "PBEsol points that relax a cluster, with the search for lower states (first steps chosen on PET-MAD-S v1.6.0, corrected to them), in the DFT code, 2 runs (61 to 62 atoms): 20 to 40 s each on one H100.", "rev-vdW-DF2 points that relax a cluster, with the search for lower states (first steps chosen on PET-MAD-S v1.6.0, corrected to them), in the DFT code, 2 runs (61 to 62 atoms): 30 to 32 s each on one H100.", "HSE06+D3(BJ) single point of a cluster on its slab, with the search for lower states, in the DFT code, 3 runs (61 to 62 atoms): 34 to 45 s each on one H100.", "r²SCAN+rVV10 single points of a cluster lifted off its slab, with the search for lower states, in the DFT code (2 atoms): 10 s on one H100.", "r²SCAN+rVV10 relaxation of a clean slab (60 atoms): 79 s on 16 vCPUs (AMD EPYC).", "test of whether clusters break a slab's bonds, on the learned potential PET-MAD-S v1.6.0 (64 atoms): 131 s on 4 vCPUs (AMD EPYC).", "test of whether clusters break a slab's bonds, on the learned potential PET-OMat-S v1.0.0 (64 atoms): 135 s on 4 vCPUs (AMD EPYC).", "drawing of a cluster's random starts, 5 runs (61 to 63 atoms): 3 to 4 s each on 4 vCPUs (AMD EPYC, Intel Xeon).", "r²SCAN+rVV10 points that relax a cluster, with the search for lower states, in the DFT code, 2 runs (61 atoms): 16 to 18 s each on one H100.", "PBEsol relaxation of a clean slab, 2 runs (60 atoms): 11 to 75 s each on 16 vCPUs (AMD EPYC).", "rev-vdW-DF2 relaxation of a clean slab, 2 runs (60 atoms): 16 to 112 s each on 16 vCPUs (AMD EPYC).", "PBEsol points that relax a cluster, with the search for lower states, in the DFT code (61 atoms): 22 s on one H100.", "rev-vdW-DF2 points that relax a cluster, with the search for lower states, in the DFT code (61 atoms): 22 s on one H100.", "r²SCAN+rVV10 single point of a clean slab, with the search for lower states, in the DFT code (60 atoms): 84 s on 16 vCPUs (AMD EPYC).", "r²SCAN+rVV10 states of a free atom in the DFT code (1 atoms): 108 s on 8 vCPUs (AMD EPYC).", "r²SCAN+rVV10 relaxation of a bulk metal in the DFT code (1 atoms): 9 s on 8 vCPUs (AMD EPYC).", "r²SCAN+rVV10 single point of a clean slab, for its band edges, in the DFT code (60 atoms): 10 s on one H200.", "PBEsol single point of a clean slab, with the search for lower states, in the DFT code (60 atoms): 40 s on 16 vCPUs (AMD EPYC).", "PBEsol states of a free atom in the DFT code (1 atoms): 14 s on 8 vCPUs (AMD EPYC).", "PBEsol relaxation of a bulk metal in the DFT code (1 atoms): 7 s on 8 vCPUs (AMD EPYC).", "rev-vdW-DF2 single point of a clean slab, with the search for lower states, in the DFT code (60 atoms): 50 s on 16 vCPUs (AMD EPYC).", "rev-vdW-DF2 states of a free atom in the DFT code (1 atoms): 28 s on 8 vCPUs (AMD EPYC).", "rev-vdW-DF2 relaxation of a bulk metal in the DFT code (1 atoms): 9 s on 8 vCPUs (AMD EPYC).", "HSE06+D3(BJ) single point of a clean slab, with the search for lower states, in the DFT code (60 atoms): 35 s on one H200.", "HSE06+D3(BJ) states of a free atom in the DFT code (1 atoms): 29 s on 8 vCPUs (AMD EPYC).", "HSE06+D3(BJ) single point of a clean slab, for its band edges, in the DFT code (60 atoms): 12 s on one H200."]}